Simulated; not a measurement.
{"series": "Diffusion of Ru as an interstitial along grain boundaries of TiN (rock salt)", "what_changes": "the boundary", "about": "These values are gathered from the members' own records, and the series may have further members that aren't given here. A pair of members is compared in the methods that have both. The methods disagree on it if two put it in opposite orders, each by more than any stated margin, and it's otherwise too close to tell if one is within that margin. Signs are counted likewise. A percentage is null where the mean size is within the margin. Agreement between methods doesn't show that they're right.", "quantities": [{"quantity": "migration barrier in the easiest direction, in eV", "methods_and_checks": ["r²SCAN forms and saddles in the DFT code, from a learned potential's search, with the other methods as single points on those structures, scaled to their own lattices. They're at 0 K, with one defect in a small periodic cell. Each migration barrier counts from the lowest state in its own cell, so a boundary that binds the mover can have a higher one than the crystal and still carry more. A migration barrier leaves out the cost of forming the defect. No antisites were sought. Too few measurements could be compared to pass or fail our migration barriers in conducting compounds. The mean error of r²SCAN was 1.56 eV for 3 loosely measured activation energies of guests in films of TiN (205% of their size, with all of ours too high). Such measurements disagree widely, and a film may have open gaps between its grains."], "members": [{"member": "Σ3 (111)[1-10] symmetric tilt boundary", "note": "For Ru as an interstitial, at the boundary: its lowest form also has Ti of the clean cell over 0.7 Å from any site, as when the guest pushes an atom aside or takes its place.", "r²SCAN": 1.73, "PBEsol": 1.84, "RPBE": 1.68}, {"member": "Σ5 (210)[001] symmetric tilt boundary", "r²SCAN": 0.28, "PBEsol": 0.22, "RPBE": 0.28}, {"member": "Σ5 (310)[001] symmetric tilt boundary", "note": "For Ru as an interstitial, at the boundary: at its highest point along [1-30] the two sides have sheared by 0.5 Å, which one defect couldn't do to a wide boundary, so that barrier may depend on the cell's width.", "r²SCAN": 2.91, "PBEsol": 3.45, "RPBE": 2.83}, {"member": "Σ13 (510)[001] symmetric tilt boundary", "r²SCAN": 0.77, "PBEsol": 0.89, "RPBE": 0.81}, {"member": "Σ3 (112)[1-10] symmetric tilt boundary", "r²SCAN": 2.5, "PBEsol": 2.61, "RPBE": 2.4}], "agreement": {"margin": 0.05, "all methods": {"on_each_member's_sign": {"agree": 5, "disagree": 0}, "on_each_pair's_order": {"agree": 10, "disagree": 0}}, "PBEsol against r²SCAN": {"on_each_member's_sign": {"agree": 5, "disagree": 0}, "on_each_pair's_order": {"agree": 10, "disagree": 0}, "mean_difference": 0.164, "mean_absolute_difference_as_percent_of_the_mean_size": 11.5, "mean_absolute_difference_in_changes_between_members_as_percent_of_their_mean_size": 17.3}, "RPBE against r²SCAN": {"on_each_member's_sign": {"agree": 5, "disagree": 0}, "on_each_pair's_order": {"agree": 10, "disagree": 0}, "mean_difference": -0.038, "mean_absolute_difference_as_percent_of_the_mean_size": 3.3, "mean_absolute_difference_in_changes_between_members_as_percent_of_their_mean_size": 5.2}}}, {"quantity": "segregation energy of the lowest state, in eV (negative where it's bound)", "methods_and_checks": ["r²SCAN forms and saddles in the DFT code, from a learned potential's search, with the other methods as single points on those structures, scaled to their own lattices. They're at 0 K, with one defect in a small periodic cell. Each migration barrier counts from the lowest state in its own cell, so a boundary that binds the mover can have a higher one than the crystal and still carry more. A migration barrier leaves out the cost of forming the defect. No antisites were sought. Too few measurements could be compared to pass or fail our migration barriers in conducting compounds. The mean error of r²SCAN was 1.56 eV for 3 loosely measured activation energies of guests in films of TiN (205% of their size, with all of ours too high). Such measurements disagree widely, and a film may have open gaps between its grains. The perfect crystal's energy, from which a segregation energy counts, is corrected to a cell of 432 sites, by r²SCAN's change there, in every method. "], "members": [{"member": "Σ3 (111)[1-10] symmetric tilt boundary", "note": "For Ru as an interstitial, at the boundary: its lowest form also has Ti of the clean cell over 0.7 Å from any site, as when the guest pushes an atom aside or takes its place. For Ru as an interstitial, in the perfect crystal: its lowest form also has Ti of the clean cell over 0.7 Å from any site, as when the guest pushes an atom aside or takes its place.", "r²SCAN": -1.66, "PBEsol": -1.58, "RPBE": -1.5}, {"member": "Σ5 (210)[001] symmetric tilt boundary", "note": "For Ru as an interstitial, in the perfect crystal: its lowest form also has Ti of the clean cell over 0.7 Å from any site, as when the guest pushes an atom aside or takes its place.", "r²SCAN": -8.1, "PBEsol": -8.11, "RPBE": -7.23}, {"member": "Σ5 (310)[001] symmetric tilt boundary", "note": "For Ru as an interstitial, at the boundary: at its highest point along [1-30] the two sides have sheared by 0.5 Å, which one defect couldn't do to a wide boundary, so that barrier may depend on the cell's width. For Ru as an interstitial, in the perfect crystal: its lowest form also has Ti of the clean cell over 0.7 Å from any site, as when the guest pushes an atom aside or takes its place.", "r²SCAN": -7.07, "PBEsol": -7.29, "RPBE": -6.57}, {"member": "Σ13 (510)[001] symmetric tilt boundary", "note": "For Ru as an interstitial, in the perfect crystal: its lowest form also has Ti of the clean cell over 0.7 Å from any site, as when the guest pushes an atom aside or takes its place.", "r²SCAN": -8.36, "PBEsol": -8.32, "RPBE": -7.34}, {"member": "Σ3 (112)[1-10] symmetric tilt boundary", "note": "For Ru as an interstitial, in the perfect crystal: its lowest form also has Ti of the clean cell over 0.7 Å from any site, as when the guest pushes an atom aside or takes its place.", "r²SCAN": -7.5, "PBEsol": -7.83, "RPBE": -7.06}], "agreement": {"margin": 0.05, "all methods": {"on_each_member's_sign": {"agree": 5, "disagree": 0}, "on_each_pair's_order": {"agree": 10, "disagree": 0}}, "PBEsol against r²SCAN": {"on_each_member's_sign": {"agree": 5, "disagree": 0}, "on_each_pair's_order": {"agree": 10, "disagree": 0}, "mean_difference": -0.088, "mean_absolute_difference_as_percent_of_the_mean_size": 2.1, "mean_absolute_difference_in_changes_between_members_as_percent_of_their_mean_size": 7.5}, "RPBE against r²SCAN": {"on_each_member's_sign": {"agree": 5, "disagree": 0}, "on_each_pair's_order": {"agree": 10, "disagree": 0}, "mean_difference": 0.598, "mean_absolute_difference_as_percent_of_the_mean_size": 9.1, "mean_absolute_difference_in_changes_between_members_as_percent_of_their_mean_size": 14.9}}}, {"quantity": "migration barrier in the easiest direction less the perfect crystal's, in eV", "methods_and_checks": ["r²SCAN forms and saddles in the DFT code, from a learned potential's search, with the other methods as single points on those structures, scaled to their own lattices. They're at 0 K, with one defect in a small periodic cell. Each migration barrier counts from the lowest state in its own cell, so a boundary that binds the mover can have a higher one than the crystal and still carry more. A migration barrier leaves out the cost of forming the defect. No antisites were sought. Too few measurements could be compared to pass or fail our migration barriers in conducting compounds. The mean error of r²SCAN was 1.56 eV for 3 loosely measured activation energies of guests in films of TiN (205% of their size, with all of ours too high). Such measurements disagree widely, and a film may have open gaps between its grains."], "members": [{"member": "Σ3 (111)[1-10] symmetric tilt boundary", "note": "For Ru as an interstitial, at the boundary: its lowest form also has Ti of the clean cell over 0.7 Å from any site, as when the guest pushes an atom aside or takes its place. For Ru as an interstitial, in the perfect crystal: its lowest form also has Ti of the clean cell over 0.7 Å from any site, as when the guest pushes an atom aside or takes its place.", "r²SCAN": 1.06, "RPBE": 1.0}, {"member": "Σ5 (210)[001] symmetric tilt boundary", "note": "For Ru as an interstitial, in the perfect crystal: its lowest form also has Ti of the clean cell over 0.7 Å from any site, as when the guest pushes an atom aside or takes its place.", "r²SCAN": -0.39, "PBEsol": -0.49, "RPBE": -0.4}, {"member": "Σ5 (310)[001] symmetric tilt boundary", "note": "For Ru as an interstitial, at the boundary: at its highest point along [1-30] the two sides have sheared by 0.5 Å, which one defect couldn't do to a wide boundary, so that barrier may depend on the cell's width. For Ru as an interstitial, in the perfect crystal: its lowest form also has Ti of the clean cell over 0.7 Å from any site, as when the guest pushes an atom aside or takes its place.", "r²SCAN": 2.24, "PBEsol": 2.74, "RPBE": 2.15}, {"member": "Σ13 (510)[001] symmetric tilt boundary", "note": "For Ru as an interstitial, in the perfect crystal: its lowest form also has Ti of the clean cell over 0.7 Å from any site, as when the guest pushes an atom aside or takes its place.", "r²SCAN": 0.1, "PBEsol": 0.18, "RPBE": 0.13}, {"member": "Σ3 (112)[1-10] symmetric tilt boundary", "note": "For Ru as an interstitial, in the perfect crystal: its lowest form also has Ti of the clean cell over 0.7 Å from any site, as when the guest pushes an atom aside or takes its place.", "r²SCAN": 1.83, "PBEsol": 1.9, "RPBE": 1.72}]}, {"quantity": "activation energy of that mover's dilute flux in the easiest direction less the perfect crystal's, in eV (with the segregation energy counted)", "methods_and_checks": ["r²SCAN forms and saddles in the DFT code, from a learned potential's search, with the other methods as single points on those structures, scaled to their own lattices. They're at 0 K, with one defect in a small periodic cell. Each migration barrier counts from the lowest state in its own cell, so a boundary that binds the mover can have a higher one than the crystal and still carry more. A migration barrier leaves out the cost of forming the defect. No antisites were sought. Too few measurements could be compared to pass or fail our migration barriers in conducting compounds. The mean error of r²SCAN was 1.56 eV for 3 loosely measured activation energies of guests in films of TiN (205% of their size, with all of ours too high). Such measurements disagree widely, and a film may have open gaps between its grains. The perfect crystal's energy, from which a segregation energy counts, is corrected to a cell of 432 sites, by r²SCAN's change there, in every method. "], "members": [{"member": "Σ3 (111)[1-10] symmetric tilt boundary", "note": "For Ru as an interstitial, at the boundary: its lowest form also has Ti of the clean cell over 0.7 Å from any site, as when the guest pushes an atom aside or takes its place. For Ru as an interstitial, in the perfect crystal: its lowest form also has Ti of the clean cell over 0.7 Å from any site, as when the guest pushes an atom aside or takes its place.", "r²SCAN": -0.6, "RPBE": -0.51}, {"member": "Σ5 (210)[001] symmetric tilt boundary", "note": "For Ru as an interstitial, in the perfect crystal: its lowest form also has Ti of the clean cell over 0.7 Å from any site, as when the guest pushes an atom aside or takes its place.", "r²SCAN": -8.49, "PBEsol": -8.6, "RPBE": -7.63}, {"member": "Σ5 (310)[001] symmetric tilt boundary", "note": "For Ru as an interstitial, at the boundary: at its highest point along [1-30] the two sides have sheared by 0.5 Å, which one defect couldn't do to a wide boundary, so that barrier may depend on the cell's width. For Ru as an interstitial, in the perfect crystal: its lowest form also has Ti of the clean cell over 0.7 Å from any site, as when the guest pushes an atom aside or takes its place.", "r²SCAN": -4.83, "PBEsol": -4.55, "RPBE": -4.41}, {"member": "Σ13 (510)[001] symmetric tilt boundary", "note": "For Ru as an interstitial, in the perfect crystal: its lowest form also has Ti of the clean cell over 0.7 Å from any site, as when the guest pushes an atom aside or takes its place.", "r²SCAN": -8.26, "PBEsol": -8.13, "RPBE": -7.21}, {"member": "Σ3 (112)[1-10] symmetric tilt boundary", "note": "For Ru as an interstitial, in the perfect crystal: its lowest form also has Ti of the clean cell over 0.7 Å from any site, as when the guest pushes an atom aside or takes its place.", "r²SCAN": -5.67, "PBEsol": -5.94, "RPBE": -5.34}]}]}